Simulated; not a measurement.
{"formula": "BaIr4As12", "space_group": "Im-3", "property": "Bader charges", "method": {"name": "r²SCAN, with Bader's analysis of the density", "program": "our DFT code", "known_error": "In our tests on over 100 crystals, our DFT code's and VASP's mean charges of an element differed by 0.01 e in the median, and by about 0.3 e at most, in perchlorates, where our DFT code's match a calculation with all the electrons."}, "notes": ["A Bader charge is not an oxidation state: in a salt it's usually smaller, and in an alloy it also counts how the atoms share the space.", "Our own script averages the atoms' charges, and gives any maximum of the density on a bond between two like atoms of a non-metal or metalloid to those atoms.", "Electrons between the atoms, as in an electride, count as an atom's unless the density has a maximum there.", "The values leave out spin–orbit coupling."], "structure": {"cell": {"a": 8.644}, "sites": [["Ba", "2a", 0, 0, 0], ["Ir", "8c", 0.25, 0.25, 0.25], ["As", "24g", 0, 0.1488, 0.3517]], "relaxed_in": "r²SCAN", "starting_structure": "a guess, made by putting other elements into another crystal's structure, and relaxing or resizing it with learned potentials"}, "values": {"mean_charges_e": {"Ba": 1.3, "Ir": -0.33, "As": 0.0}, "mean_basin_volumes_Å3": {"Ba": 22.6, "Ir": 19.2, "As": 18.6}}, "ground_state": {"method": "r²SCAN", "program": "our DFT code", "energy_above_hull_meV_per_atom": 71, "magnetic_order": "none"}, "notes_on_the_results": {"notes": ["The remaining notes are on the crystal's structure and ground state.", "The ground state's Fermi level lies about 0.4 eV above a gap of about 0.3 eV, with 2 electrons between them for every 17 atoms."]}, "run_times": {"this_property": ["Our DFT code, r²SCAN single point with Bader charges (17 atoms, 256 k-points): 34 s on 4 vCPUs (Intel Xeon)."]}}